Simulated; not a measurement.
{"formula": "Ba2Cu2GaF12", "space_group": "P-1", "property": "altermagnetism and spin splitting", "method": {"name": "r²SCAN", "program": "dft", "known_error": "Its classing of a given order agreed with a second analysis for all 137 antiferromagnets in our tests, so it is as sure as the calculated order and structure."}, "notes": ["These values belong to the calculated collinear order, which may well not be the real one, and another order would have others.", "The remaining notes are on the crystal's structure and ground state.", "r²SCAN can choose the wrong magnetic order, or give one to a crystal that really has none."], "caution": "The crystal's structure or ground state is in some doubt; see the notes after the results.", "structure": {"cell": {"a": 5.27, "b": 6.861, "c": 7.363, "alpha": 64.51, "beta": 70.33, "gamma": 73.81}, "sites": [["Ba", "2i", 0.2064, 0.2944, 0.2664], ["Cu", "2i", 0.4441, 0.7251, 0.3316], ["Ga", "1a", 0, 0, 0], ["F", "2i", 0.0422, 0.7208, 1.0042], ["F", "2i", 0.0947, 0.8893, 0.2606], ["F", "2i", 0.2556, 0.4681, 0.5407], ["F", "2i", 0.3271, 0.847, 0.5347], ["F", "2i", 0.3734, 1.0173, 0.8513], ["F", "2i", 0.4696, 0.4041, 0.8611]], "relaxed_in": "r²SCAN", "starting_structure": "a guess, made by putting other elements into another crystal's structure, and relaxing or resizing it with learned potentials"}, "values": {"is_altermagnet": false, "largest_spin_moment_within_a_sphere_μB": 1.02}, "ground_state": {"method": "r²SCAN", "program": "dft", "energy_above_hull_meV_per_atom": 0, "magnetic_order": "antiferromagnetic", "kind_of_order_is_decided_in_this_method": false}, "notes_on_the_results": {"notes": ["In the calculated order, spins are parallel out to 5.27 Å, and opposed in all of the Cu–Cu pairs at 5.57 Å and in none at 5.59 Å. The real crystal's pattern can be another.", "It isn't an altermagnet, since a translation takes one spin's atoms to the other's, which makes the two spins' bands the same at every k-point. None of the orders that were searched is one.", "The remaining notes are on the crystal's structure and ground state.", "The magnetic order is undecided, since the lowest states are too close to rank with confidence.", "Without a U, the gap in r²SCAN of a compound with moments on an open d shell can be several times too narrow."]}}